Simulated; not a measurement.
{"material": "Fm-3m PbSe(100) on F-43m CdS(110)", "family": "junctions of semiconductors and insulators", "design": {"substrate": "CdS F-43m", "film": "PbSe", "fit": 1}, "method": "One abrupt interface between two stoichiometric slabs in vacuum, at 0 K, with the film strained to the substrate. Indices are on the axes of each space group's standard setting. Each crystal was relaxed beforehand in r²SCAN+rVV10 in VASP. The learned potential PET-MAD ranked its faces and endings, and with D3 chose the arrangement, and but for magnetic metals and some other magnets set the film's thinning and inner displacements and each slab's far face, which DFT holds as they are. r²SCAN+rVV10 in our DFT code (PAW, 480 eV, dipole correction) relaxed up to 6 Å on each side of the interface, and the same atoms of each slab alone, for up to three pairs of endings. The values are those of the pair with the highest work of separation less the cost of its two cuts, which is the potential's less what the bare slabs gain in DFT. Band edges are those of the unstrained bulk crystals in HSE06, plus any spin–orbit shift, lined up by the atoms' potentials in each slab's middle, and followed to the interface along any field there. The spin–orbit shifts of PbSe are HSE06's own, on that build. They're how far the whole zone's edges move, against the mean potential, when the coupling is turned on. The spin–orbit shifts of CdS are from r²SCAN in VASP.", "check_against_measurements": {"summary": "The valence offsets were compared with published measurements on 103 pairs, whatever face was measured, and the conduction offsets on 40, many of them derived from measured gaps. They were 0.91 and 0.93 eV off (root mean square). Half of the valence offsets were within 0.38 eV, but 19 missed by over 1 eV, and the worst by 3.9 eV. Sorted afterwards, those with a face that is said to be made neutral by a partly filled plane, or with a warning of a field, did no better than predicting no change, and those with a gap of over 6 eV were about 1.2 eV off. The work and the dipole are unchecked. About a fifth of the library was added after this comparison: most of its magnets, ordered alloys and semimetals, every crystal of over 24 atoms, and those with Pr, Nd or a noble gas.", "properties": {"valence offset": {"bar": "missed, with a mean error in a change of 0.92 eV, against a bar of 0.35 and 1.76 for predicting no change", "least_change_taken_as_resolved": "0.95 eV"}, "conduction offset": {"bar": "missed, with a mean error in a change of 0.70 eV, against a bar of 0.35 and 1.42 for predicting no change", "least_change_taken_as_resolved": "0.95 eV"}}}, "known_limit": "Our DFT code often warns that a k-mesh, which is shifted off Γ, lacks the crystal's symmetry. For 107 bulk crystals with that warning, the HSE06 gaps were within 0.1 eV of VASP's. Its effect on the slabs is untested.", "warnings": ["Nothing tests how far the two crystals would react in time, or whether this interface could be grown. Other faces, endings or oxygen contents can give very different values."], "caution": "Some of these results are doubtful; see the notes after them.", "substrate": {"formula": "CdS", "space_group": "F-43m", "lattice_lengths_A": [5.862, 5.862, 5.862], "face": "(110)", "cells_in_the_ending": 1, "outer_planes_before_relaxing": "CdS, CdS at 2.1 Å", "on_the_relaxed_bare_face": "each element's outermost atom lies at a depth of 0.0 Å for S and 0.7 Å for Cd", "hse06_gap_eV": 2.11, "r2scan_rvv10_gap_without_spin_orbit_coupling_eV": 1.5, "spin_orbit_coupling_included": true, "bare_ionisation_energy_eV": 6.7, "bare_electron_affinity_eV": 4.59}, "film": {"formula": "PbSe", "space_group": "Fm-3m", "lattice_lengths_A": [6.145, 6.145, 6.145], "face": "(100)", "cells_in_the_ending": 1, "outer_planes_before_relaxing": "PbSe, PbSe at 3.1 Å", "on_the_relaxed_bare_face": "each element's outermost atom lies at a depth of 0.0 Å for Se and 0.0 Å for Pb", "note": "The lattice lengths are the unstrained crystal's, and the bare levels the strained film's.", "hse06_gap_eV": 0.15, "r2scan_rvv10_gap_without_spin_orbit_coupling_eV": 0.57, "spin_orbit_coupling_included": true, "bare_ionisation_energy_eV": 4.4, "bare_electron_affinity_eV": 4.25}, "fit": "4 cells of PbSe(100) on 3 of CdS(110), with [001] along [001], in 72.9 Å² and 130 atoms; the film is strained by +1.2% and −4.6% in the plane and +0.7% along its normal", "values": {"valence_offset_eV": 1.53, "conduction_offset_eV": -0.43, "work_of_separation_J_per_m2": 0.39, "shortest_distance_across_A": 2.86, "interface_dipole_eV": -0.77, "alignment": "straddling (type I), with the lower conduction edge in PbSe and the higher valence edge in PbSe"}, "standard_errors": {}, "definitions": {"valence_offset_eV": "The film's valence edge less the substrate's.", "conduction_offset_eV": "The film's conduction edge less the substrate's.", "work_of_separation_J_per_m2": "The energy to part the interface into two relaxed slabs, with the film still strained.", "shortest_distance_across_A": "The shortest distance between an atom of the substrate and one of the film.", "interface_dipole_eV": "How far joining raises the film's levels against the substrate's, from where a common vacuum level puts them."}, "search": ["the learned potential PET-MAD, with D3's dispersion, relaxed 32 placings, and has a work of separation of 0.43 J/m² for this one", "CdS ends, before relaxing and in one cell of its face, in CdS, CdS at 2.1 Å", "PbSe ends, before relaxing and in one cell of its face, in PbSe, PbSe at 3.1 Å"], "other_endings": [], "bonding": "shortest distance across 2.86 Å (Se–Cd, the film's atom first); contacts within 1.17 times their covalent radii and 0.7 Å of both atoms' shortest: Se–Cd 2.7 per nm² at 2.86–2.90 Å", "structure": {"cell_A": [[0.0, 5.862, 0.0], [-12.435, 0.0, 0.0], [0.0, 0.0, 60.48]], "symbols": "Cd S Cd S Cd S Cd S Cd S Cd S Cd S Cd S Cd S Cd S Cd S Cd S Cd S Cd S Cd S Cd S Cd S Cd S Cd S Cd S Cd S Cd S Cd S Cd S Cd S Cd S Cd S Cd S Cd S Cd S Cd S Cd S Cd S Pb Se Pb Se Pb Se Pb Se Pb Se Pb Se Pb Se Pb Se Pb Se Pb Se Pb Se Pb Se Pb Se Pb Se Pb Se Pb Se Pb Se Pb Se Pb Se Pb Se Pb Se Pb Se Pb Se Pb Se Pb Se Pb Se Pb Se Pb Se Pb Se Pb Se Pb Se Pb Se", "substrate_atoms": 66, "positions_from_the_learned_potential_A": [[-8.28, 0.44, 8.28], [-6.21, 1.59, 7.63], [-6.21, 2.96, 9.73], [-8.28, 4.42, 9.9], [-8.29, 0.05, 11.96], [-6.21, 1.51, 11.87], [-6.22, 2.93, 13.97], [-8.29, 4.4, 13.97], [-8.29, 0.0, 16.05], [-6.22, 1.47, 16.05], [-6.22, 2.93, 18.12], [-8.29, 4.4, 18.12], [-8.29, 0.0, 20.19], [-6.22, 1.47, 20.19], [-6.22, 2.93, 22.26], [-8.29, 4.4, 22.26], [-8.25, 0.0, 24.32], [-6.22, 1.5, 24.36], [-6.24, 2.81, 26.56], [-8.25, 4.39, 26.41], [-8.47, 0.08, 28.35], [-6.23, 1.23, 28.5], [-4.14, 0.44, 8.28], [-2.06, 1.59, 7.63], [-2.07, 2.96, 9.73], [-4.14, 4.42, 9.9], [-4.14, 0.05, 11.96], [-2.07, 1.51, 11.87], [-2.07, 2.93, 13.97], [-4.15, 4.4, 13.97], [-4.15, 0.0, 16.05], [-2.07, 1.47, 16.05], [-2.07, 2.93, 18.12], [-4.15, 4.4, 18.12], [-4.15, 0.0, 20.19], [-2.07, 1.47, 20.19], [-2.07, 2.93, 22.26], [-4.15, 4.4, 22.26], [-4.2, 5.86, 24.32], [-2.1, 1.46, 24.33], [-2.12, 3.02, 26.31], [-4.22, 4.38, 26.41], [-3.99, 0.1, 28.33], [-2.11, 1.73, 28.47], [-12.43, 0.44, 8.28], [-10.36, 1.59, 7.63], [-10.36, 2.96, 9.73], [-12.43, 4.42, 9.9], [-12.43, 0.05, 11.96], [-10.36, 1.51, 11.87], [-10.36, 2.93, 13.97], [0.0, 4.4, 13.97], [0.0, 0.0, 16.05], [-10.36, 1.47, 16.05], [-10.36, 2.93, 18.12], [0.0, 4.4, 18.12], [0.0, 0.0, 20.19], [-10.36, 1.47, 20.19], [-10.36, 2.93, 22.26], [0.0, 4.4, 22.26], [-0.02, 0.04, 24.26], [-10.35, 1.46, 24.33], [-10.35, 3.05, 26.28], [-0.02, 4.49, 26.39], [-0.02, 0.54, 27.96], [-10.35, 1.73, 28.43], [-9.42, 5.51, 52.83], [-9.39, 2.58, 52.85], [-9.4, 2.58, 49.93], [-9.4, 5.51, 49.92], [-9.41, 5.51, 46.73], [-9.41, 2.58, 46.73], [-9.41, 2.58, 43.64], [-9.41, 5.51, 43.64], [-9.41, 5.51, 40.54], [-9.41, 2.58, 40.54], [-9.41, 2.58, 37.45], [-9.41, 5.51, 37.45], [-9.35, 5.49, 34.23], [-9.4, 2.57, 34.35], [-9.55, 2.49, 31.18], [-9.26, 5.4, 31.09], [-3.2, 5.51, 52.83], [-3.18, 2.58, 52.85], [-3.19, 2.58, 49.93], [-3.19, 5.51, 49.92], [-3.19, 5.51, 46.73], [-3.19, 2.58, 46.73], [-3.19, 2.58, 43.64], [-3.19, 5.51, 43.64], [-3.19, 5.51, 40.54], [-3.19, 2.58, 40.54], [-3.19, 2.58, 37.45], [-3.19, 5.51, 37.45], [-3.23, 5.48, 34.27], [-3.15, 2.56, 34.35], [-3.24, 2.51, 31.3], [-3.18, 5.38, 31.12], [-0.09, 2.57, 52.83], [-0.07, 5.51, 52.85], [-0.08, 5.51, 49.93], [-0.08, 2.58, 49.92], [-0.08, 2.58, 46.73], [-0.08, 5.51, 46.73], [-0.08, 5.51, 43.64], [-0.08, 2.58, 43.64], [-0.08, 2.58, 40.54], [-0.08, 5.51, 40.54], [-0.08, 5.51, 37.45], [-0.08, 2.58, 37.45], [-0.05, 2.58, 34.31], [-0.07, 5.52, 34.1], [-0.18, 5.46, 31.21], [-0.04, 2.59, 31.46], [-6.31, 2.57, 52.83], [-6.29, 5.51, 52.85], [-6.3, 5.51, 49.93], [-6.29, 2.58, 49.92], [-6.3, 2.58, 46.73], [-6.3, 5.51, 46.73], [-6.3, 5.51, 43.64], [-6.3, 2.58, 43.64], [-6.3, 2.58, 40.54], [-6.3, 5.51, 40.54], [-6.3, 5.51, 37.45], [-6.3, 2.58, 37.45], [-6.3, 2.63, 34.32], [-6.28, 5.56, 34.34], [-6.31, 5.66, 31.29], [-6.23, 2.7, 31.53]], "relaxed_positions_A": [[-8.28, 0.44, 8.28], [-6.21, 1.59, 7.63], [-6.21, 2.96, 9.73], [-8.28, 4.42, 9.9], [-8.29, 0.05, 11.96], [-6.21, 1.51, 11.87], [-6.22, 2.93, 13.97], [-8.29, 4.4, 13.97], [-8.29, 0.0, 16.05], [-6.22, 1.47, 16.05], [-6.22, 2.93, 18.12], [-8.29, 4.4, 18.12], [-8.29, 0.0, 20.19], [-6.22, 1.47, 20.19], [-6.22, 2.93, 22.26], [-8.29, 4.4, 22.26], [-8.25, -0.01, 24.34], [-6.22, 1.5, 24.35], [-6.23, 2.8, 26.56], [-8.25, 4.37, 26.41], [-8.47, 0.04, 28.4], [-6.23, 1.19, 28.48], [-4.14, 0.44, 8.28], [-2.06, 1.59, 7.63], [-2.07, 2.96, 9.73], [-4.14, 4.42, 9.9], [-4.14, 0.05, 11.96], [-2.07, 1.51, 11.87], [-2.07, 2.93, 13.97], [-4.15, 4.4, 13.97], [-4.15, 0.0, 16.05], [-2.07, 1.47, 16.05], [-2.07, 2.93, 18.12], [-4.15, 4.4, 18.12], [-4.15, 0.0, 20.19], [-2.07, 1.47, 20.19], [-2.07, 2.93, 22.26], [-4.15, 4.4, 22.26], [-4.2, 5.85, 24.35], [-2.1, 1.45, 24.32], [-2.11, 3.0, 26.32], [-4.21, 4.36, 26.42], [-3.99, 0.05, 28.39], [-2.11, 1.7, 28.47], [-12.43, 0.44, 8.28], [-10.36, 1.59, 7.63], [-10.36, 2.96, 9.73], [-12.43, 4.42, 9.9], [-12.43, 0.05, 11.96], [-10.36, 1.51, 11.87], [-10.36, 2.93, 13.97], [0.0, 4.4, 13.97], [0.0, 0.0, 16.05], [-10.36, 1.47, 16.05], [-10.36, 2.93, 18.12], [0.0, 4.4, 18.12], [0.0, 0.0, 20.19], [-10.36, 1.47, 20.19], [-10.36, 2.93, 22.26], [0.0, 4.4, 22.26], [-0.01, 0.04, 24.27], [-10.35, 1.45, 24.32], [-10.35, 3.03, 26.28], [-0.02, 4.47, 26.37], [-0.02, 0.51, 27.97], [-10.35, 1.71, 28.42], [-9.4, 5.51, 52.82], [-9.37, 2.58, 52.84], [-9.38, 2.59, 49.93], [-9.38, 5.52, 49.91], [-9.39, 5.52, 46.72], [-9.39, 2.59, 46.72], [-9.39, 2.59, 43.63], [-9.39, 5.52, 43.63], [-9.39, 5.52, 40.54], [-9.39, 2.59, 40.54], [-9.39, 2.59, 37.44], [-9.39, 5.52, 37.44], [-9.37, 5.49, 34.31], [-9.4, 2.56, 34.33], [-9.52, 2.5, 31.22], [-9.29, 5.41, 31.1], [-3.18, 5.51, 52.82], [-3.16, 2.58, 52.84], [-3.17, 2.59, 49.93], [-3.16, 5.52, 49.91], [-3.17, 5.52, 46.72], [-3.17, 2.59, 46.72], [-3.17, 2.59, 43.63], [-3.17, 5.52, 43.63], [-3.17, 5.52, 40.54], [-3.17, 2.59, 40.54], [-3.17, 2.59, 37.44], [-3.17, 5.52, 37.44], [-3.22, 5.5, 34.34], [-3.15, 2.57, 34.33], [-3.24, 2.51, 31.29], [-3.19, 5.4, 31.13], [-0.07, 2.58, 52.82], [-0.05, 5.51, 52.84], [-0.06, 5.52, 49.93], [-0.06, 2.58, 49.91], [-0.06, 2.59, 46.72], [-0.06, 5.52, 46.72], [-0.06, 5.52, 43.63], [-0.06, 2.59, 43.63], [-0.06, 2.59, 40.54], [-0.06, 5.52, 40.54], [-0.06, 5.52, 37.44], [-0.06, 2.59, 37.44], [-0.06, 2.58, 34.3], [-0.07, 5.52, 34.17], [-0.16, 5.48, 31.27], [-0.04, 2.59, 31.43], [-6.29, 2.58, 52.82], [-6.26, 5.51, 52.84], [-6.27, 5.52, 49.93], [-6.27, 2.58, 49.91], [-6.28, 2.59, 46.72], [-6.28, 5.52, 46.72], [-6.28, 5.52, 43.63], [-6.28, 2.59, 43.63], [-6.28, 2.59, 40.54], [-6.28, 5.52, 40.54], [-6.28, 5.52, 37.44], [-6.28, 2.59, 37.44], [-6.31, 2.64, 34.32], [-6.28, 5.57, 34.36], [-6.31, 5.64, 31.36], [-6.25, 2.69, 31.5]], "largest_force_eV_per_A": 0.057}, "notes_on_the_results": {"warnings": ["Spin–orbit coupling may close or invert PbSe's gap, so its edges may be out by a few tenths of an eV.", "The comparison with measurements had no search of the whole zone, and took every spin–orbit shift from r²SCAN, so it doesn't test how the edges of PbSe are found here."]}, "run_times": ["structure search with the learned potential PET-MAD and D3 (130 atoms): 146 s on 16 vCPUs (AMD EPYC).", "r²SCAN+rVV10 potentials and edges of a bulk crystal in our DFT code, 2 runs (2 atoms): 4 to 13 s each on 16 vCPUs (AMD EPYC, Intel Xeon).", "HSE06 band edges of a bulk crystal in our DFT code, 2 runs (2 atoms): 6 to 7 s each on 16 vCPUs (AMD EPYC, Intel Xeon).", "r²SCAN+rVV10 relaxation of a slab in our DFT code, 3 runs (64 to 130 atoms): 43 to 677 s each on 16 vCPUs (AMD EPYC, Intel Xeon).", "r²SCAN+rVV10 single point of a slab in our DFT code, 3 runs (64 to 130 atoms): 35 to 191 s each on 16 vCPUs (AMD EPYC).", "HSE06 band edges of CdS, at listed points and over the zone, in our DFT code (2 atoms): 10 s on 16 vCPUs (AMD EPYC).", "HSE06 band edges of PbSe, at listed points and over the zone, in our DFT code (2 atoms): 9 s on 16 vCPUs (Intel Xeon).", "HSE06 band edges of PbSe over the zone, without and with spin–orbit coupling, each started from r²SCAN, in our DFT code (2 atoms): 41 s on 16 vCPUs (Intel Xeon)."]}